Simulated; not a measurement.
{"material": "Fd-3m MgRh₂O₄(110) on P4₂/nmc HfO₂(100)", "family": "junctions of semiconductors and insulators", "design": {"substrate": "HfO2 P4_2/nmc", "film": "MgRh2O4", "fit": 1}, "method": "One abrupt interface between two stoichiometric slabs in vacuum, at 0 K, with the film strained to the substrate. Each crystal was relaxed beforehand in r²SCAN+rVV10 in VASP. The learned potential PET-MAD ranked its faces and endings, and with D3 chose the arrangement, and but for a ferromagnet set the film's thinning and inner displacements and each slab's far face, which DFT holds as they are. r²SCAN+rVV10 in our DFT code (PAW, 480 eV, dipole correction) relaxed up to 6 Å on each side of the interface, and the same atoms of each slab alone, for up to three pairs of endings. The values are those of the pair with the highest work of separation less what its two cuts cost in the potential. Band edges are those of the unstrained bulk crystals in HSE06, plus any spin–orbit shift from r²SCAN in VASP, lined up by the atoms' potentials in each slab's middle, and followed to the interface along any field there.", "check_against_measurements": {"summary": "The valence offsets were compared with published measurements on 103 pairs, whatever face was measured, and the conduction offsets on 40, many of them derived from measured gaps. They were 0.91 and 0.93 eV off (root mean square). Half of the valence offsets were within 0.38 eV, but 19 missed by over 1 eV, and the worst by 3.9 eV. Sorted afterwards, those with a face that is said to be made neutral by a partly filled plane, or with a warning of a field, did no better than predicting no change, and those with a gap of over 6 eV were about 1.2 eV off. The work and the dipole are unchecked. About a fifth of the library was added after this comparison: most of its magnets, ordered alloys and semimetals, every crystal of over 24 atoms, and those with Pr, Nd or a noble gas.", "properties": {"valence offset": {"bar": "missed, with a mean error in a change of 0.92 eV, against a bar of 0.35 and 1.76 for predicting no change", "least_change_taken_as_resolved": "0.95 eV"}, "conduction offset": {"bar": "missed, with a mean error in a change of 0.70 eV, against a bar of 0.35 and 1.42 for predicting no change", "least_change_taken_as_resolved": "0.95 eV"}}}, "known_limit": "An outer plane is only partly filled on MgRh₂O₄(110) (which keeps RhO₂ of a plane of Rh₂O₄). Such a face's bare levels may be far from a real surface's, and so may the line-up where the crystals hardly bond. The comparison with measurements didn't count these among its partly filled polar planes. Where a line on other endings gives only their values, their warnings weren't printed. Such an ending may have a field, charge in its bands, next to no gap or rearranged atoms, as about half of those in a test of junctions did. Our DFT code often warns that a k-mesh, which is shifted off Γ, lacks the crystal's symmetry. For 107 bulk crystals with that warning, the HSE06 gaps were within 0.1 eV of VASP's. Its effect on the slabs is untested.", "warnings": ["Nothing tests whether the two crystals would react, or whether this interface could be grown. Other faces, endings or oxygen contents can give very different values."], "caution": "Some of these results are doubtful; see the notes after them.", "substrate": {"formula": "HfO2", "space_group": "P4_2/nmc", "lattice_lengths_A": [3.564, 3.564, 5.152], "face": "(100)", "cells_in_the_ending": 1, "outer_planes_before_relaxing": "HfO₂, HfO₂ at 1.8 Å", "hse06_gap_eV": 6.3, "spin_orbit_coupling_included": true, "bare_ionisation_energy_eV": 7.18, "bare_electron_affinity_eV": 0.88}, "film": {"formula": "MgRh2O4", "space_group": "Fd-3m", "lattice_lengths_A": [8.526, 8.526, 8.526], "face": "(110)", "cells_in_the_ending": 1, "outer_planes_before_relaxing": "RhO₂, Mg₂Rh₂O₄ at 1.6 Å", "hse06_gap_eV": 3.12, "spin_orbit_coupling_included": true, "bare_ionisation_energy_eV": 6.16, "bare_electron_affinity_eV": 3.04}, "fit": "1 cell of MgRh₂O₄(110) on 3 of HfO₂(100), with [1-10] along [011], in 55.1 Å² and 211 atoms; the film is strained by +4.7% and +2.4% in the plane and −3.0% along its normal", "values": {"valence_offset_eV": 1.8, "conduction_offset_eV": -1.38, "work_of_separation_J_per_m2": 2.33, "shortest_distance_across_A": 1.96, "interface_dipole_eV": 0.78, "alignment": "straddling (type I), with the lower conduction edge in MgRh₂O₄ and the higher valence edge in MgRh₂O₄"}, "standard_errors": {}, "definitions": {"valence_offset_eV": "The film's valence edge less the substrate's.", "conduction_offset_eV": "The film's conduction edge less the substrate's.", "work_of_separation_J_per_m2": "The energy to part the interface into two relaxed slabs, with the film still strained.", "shortest_distance_across_A": "The shortest distance between an atom of the substrate and one of the film.", "interface_dipole_eV": "How far joining raises the film's levels against the substrate's, from where a common vacuum level puts them."}, "search": ["the learned potential PET-MAD, with D3's dispersion, relaxed 48 placings of 3 pairs of endings, and has a work of separation of 2.33 J/m² for this one", "HfO₂ ends, before relaxing and in one cell of its face, in HfO₂, HfO₂ at 1.8 Å", "MgRh₂O₄ ends, before relaxing and in one cell of its face, in RhO₂, Mg₂Rh₂O₄ at 1.6 Å"], "other_endings": ["in the same DFT with MgRh₂O₄ ending in RhO₂, Mg₂Rh₂O₄ at 1.5 Å, Rh₂O₄ at 3.0 Å, which ranks 0.29 J/m² behind: valence offset +2.72 eV, conduction offset −0.46 eV, dipole +1.74 eV and work of separation 2.19 J/m²", "in the same DFT with MgRh₂O₄ ending in MgRhO₂, Rh₂O₄ at 1.5 Å, which ranks 0.34 J/m² behind: valence offset +1.25 eV, conduction offset −1.94 eV, dipole +0.17 eV and work of separation 2.13 J/m²"], "bonding": "shortest distance across 1.96 Å (Rh–O, the film's atom first); contacts within 1.17 times their covalent radii and 0.7 Å of both atoms' shortest: Rh–O 7.3 per nm² at 1.96–2.17 Å, O–Hf 7.3 per nm² at 1.99–2.39 Å, Mg–O 1.8 per nm² at 2.04 Å, Rh–Hf 1.8 per nm² at 2.83 Å", "structure": {"cell_A": [[3.564, 5.152, 0.0], [-7.128, 5.152, 0.0], [0.0, 0.0, 56.0]], "symbols": "Hf O O Hf O O Hf O O Hf O O Hf O O Hf O O Hf O O Hf O O Hf O O Hf O O Hf O O Hf O O Hf O O Hf O O Hf O O Hf O O Hf O O Hf O O Hf O O Hf O O Hf O O Hf O O Hf O O Hf O O Hf O O Hf O O Hf O O Hf O O Hf O O Hf O O Hf O O Hf O O Hf O O O Rh O Mg Mg Rh Rh O O O O O O Rh Rh O O Mg Mg Rh Rh O O O O O O Rh Rh O O Mg Mg Rh Rh O O O O O O Rh Rh O O Mg Mg Rh Rh O O O O O O Rh Rh O O Mg Mg Rh Rh O O O O O O Rh Rh O O Mg Mg Rh Rh O O O O O O Rh Rh O O Mg Mg Rh Rh O O O O O O Rh Rh O O Mg Mg Rh Rh O O O O O Rh O", "substrate_atoms": 99, "positions_from_the_learned_potential_A": [[-3.56, 7.2, 7.13], [-1.78, 6.06, 6.79], [-1.78, 8.49, 6.85], [-1.78, 4.68, 8.39], [-3.56, 5.85, 8.64], [-3.57, 8.47, 8.69], [-3.56, 7.67, 10.62], [-1.78, 6.72, 10.61], [-5.35, 4.14, 10.45], [-1.78, 5.15, 12.29], [-3.56, 6.19, 12.29], [-3.56, 8.77, 12.29], [-3.56, 7.73, 14.08], [-1.78, 6.69, 14.08], [-5.35, 4.11, 14.08], [-1.78, 5.15, 15.86], [-3.56, 6.19, 15.86], [-3.56, 8.77, 15.86], [-3.56, 7.73, 17.64], [-1.78, 6.69, 17.64], [-5.35, 4.11, 17.64], [-1.78, 5.15, 19.42], [-3.56, 6.19, 19.42], [-3.56, 8.77, 19.42], [-3.54, 7.77, 21.16], [-1.77, 6.65, 21.24], [-5.35, 4.11, 21.19], [-1.71, 5.0, 23.02], [-3.25, 6.17, 23.42], [-3.62, 8.71, 22.96], [-3.54, 7.78, 24.82], [-1.7, 7.19, 25.83], [-6.13, 4.43, 24.83], [-0.0, 2.05, 7.13], [-5.35, 6.06, 6.79], [1.78, 3.34, 6.85], [-5.35, 4.68, 8.39], [0.0, 0.69, 8.64], [-0.0, 3.31, 8.69], [0.0, 2.52, 10.62], [-5.35, 6.72, 10.61], [1.78, 4.14, 10.45], [-5.35, 5.15, 12.29], [0.0, 1.04, 12.29], [0.0, 3.61, 12.29], [0.0, 2.58, 14.08], [-5.35, 6.69, 14.08], [1.78, 4.11, 14.08], [-5.35, 5.15, 15.86], [0.0, 1.04, 15.86], [0.0, 3.61, 15.86], [0.0, 2.58, 17.64], [-5.35, 6.69, 17.64], [1.78, 4.11, 17.64], [-5.35, 5.15, 19.42], [0.0, 1.04, 19.42], [0.0, 3.61, 19.42], [0.01, 2.49, 21.15], [-5.26, 6.64, 21.33], [1.85, 4.13, 21.17], [-5.3, 5.11, 23.03], [-0.05, 1.01, 22.85], [0.14, 3.66, 22.85], [-0.05, 2.46, 24.49], [-5.28, 6.77, 24.31], [1.81, 3.93, 25.01], [-0.0, 7.2, 7.13], [1.78, 6.06, 6.79], [-1.78, 3.34, 6.85], [1.78, 4.68, 8.39], [0.0, 5.85, 8.64], [-3.57, 3.31, 8.69], [0.0, 7.67, 10.62], [-1.78, 1.57, 10.61], [-1.78, 4.14, 10.45], [1.78, 5.15, 12.29], [-0.0, 6.19, 12.29], [-3.56, 3.61, 12.29], [-3.56, 2.58, 14.08], [-1.78, 1.54, 14.08], [-1.78, 4.11, 14.08], [1.78, 5.15, 15.86], [-0.0, 6.19, 15.86], [-3.56, 3.61, 15.86], [-3.56, 2.58, 17.64], [-1.78, 1.54, 17.64], [-1.78, 4.11, 17.64], [1.78, 5.15, 19.42], [-0.0, 6.19, 19.42], [-3.56, 3.61, 19.42], [-0.04, 7.75, 21.2], [-1.86, 1.56, 21.24], [-1.86, 4.08, 21.23], [1.8, 5.01, 23.2], [-0.11, 6.18, 23.39], [-3.78, 3.58, 23.13], [-3.29, 2.51, 24.92], [-1.69, 1.32, 24.73], [-1.64, 3.83, 24.7], [-1.43, 7.37, 49.21], [-0.04, 6.16, 49.08], [1.68, 4.89, 48.93], [-2.63, 8.06, 47.82], [-2.45, 3.97, 47.52], [-0.78, 0.86, 47.69], [1.01, 3.46, 47.7], [-0.65, 4.76, 47.76], [-4.53, 7.44, 47.59], [-2.52, 2.01, 47.73], [-6.27, 4.91, 47.6], [1.73, 4.84, 46.33], [0.22, 2.09, 46.36], [-5.24, 6.04, 46.32], [0.09, 6.03, 46.27], [-1.58, 7.25, 46.18], [-3.57, 4.82, 46.19], [-0.78, 2.81, 44.79], [-4.29, 9.19, 44.84], [-2.57, 6.03, 44.82], [-4.36, 3.45, 44.83], [-5.95, 4.75, 44.81], [-2.72, 2.13, 44.83], [-4.3, 7.15, 44.8], [-0.82, 4.89, 44.83], [-3.55, 4.8, 43.47], [-1.57, 7.23, 43.47], [0.12, 6.02, 43.36], [-5.23, 6.02, 43.36], [0.21, 2.08, 43.26], [1.8, 4.8, 43.26], [-2.58, 7.98, 41.9], [-2.54, 4.06, 41.9], [-0.78, 0.87, 41.9], [1.0, 3.44, 41.9], [-0.62, 4.75, 41.9], [-4.5, 7.28, 41.9], [-2.53, 1.99, 41.9], [-6.16, 4.9, 41.9], [1.79, 4.8, 40.55], [0.21, 2.08, 40.55], [-5.23, 6.02, 40.44], [0.11, 6.02, 40.44], [-1.57, 7.23, 40.33], [-3.55, 4.8, 40.33], [-0.79, 2.82, 38.98], [2.8, 4.06, 38.98], [-2.56, 6.02, 38.98], [-4.34, 3.44, 38.98], [-5.96, 4.75, 38.98], [-2.72, 2.13, 38.98], [-4.31, 7.15, 38.98], [-0.81, 4.9, 38.98], [-3.55, 4.8, 37.62], [-1.57, 7.23, 37.62], [0.12, 6.02, 37.52], [-5.23, 6.02, 37.52], [0.21, 2.08, 37.41], [1.8, 4.8, 37.41], [-2.58, 7.98, 36.06], [-2.54, 4.06, 36.06], [-0.78, 0.87, 36.06], [1.0, 3.44, 36.06], [-0.62, 4.75, 36.06], [-4.5, 7.28, 36.05], [-2.53, 1.99, 36.06], [-6.16, 4.9, 36.06], [1.79, 4.8, 34.7], [0.21, 2.08, 34.7], [-5.23, 6.02, 34.59], [0.11, 6.02, 34.6], [-1.57, 7.23, 34.49], [-3.55, 4.8, 34.49], [-0.79, 2.82, 33.13], [2.8, 4.06, 33.13], [-2.56, 6.02, 33.13], [-4.34, 3.44, 33.13], [-5.96, 4.75, 33.13], [-2.72, 2.13, 33.13], [-4.31, 7.15, 33.13], [-0.81, 4.9, 33.13], [-3.55, 4.8, 31.78], [-1.57, 7.23, 31.78], [0.12, 6.02, 31.67], [-5.23, 6.02, 31.67], [0.21, 2.08, 31.56], [1.8, 4.8, 31.56], [-2.6, 7.95, 30.16], [-2.53, 4.06, 30.2], [-0.78, 0.84, 30.21], [1.01, 3.43, 30.23], [-0.6, 4.75, 30.25], [-4.49, 7.3, 30.23], [-2.5, 1.99, 30.13], [-6.13, 4.92, 30.23], [1.73, 4.75, 28.8], [0.26, 2.04, 28.96], [-5.23, 5.95, 28.8], [0.03, 5.91, 28.7], [-1.69, 7.04, 28.64], [-3.61, 4.69, 28.62], [-1.13, 2.64, 27.64], [1.64, 3.71, 27.02], [-2.6, 5.83, 27.25], [-4.5, 3.31, 27.36], [-6.0, 4.65, 27.55], [0.66, 7.21, 27.09], [-4.21, 7.22, 26.96], [-1.0, 4.62, 27.56], [-3.79, 4.6, 25.99], [-5.44, 5.79, 26.05], [0.32, 2.2, 26.43]], "relaxed_positions_A": [[-3.56, 7.2, 7.13], [-1.78, 6.06, 6.79], [-1.78, 8.49, 6.85], [-1.78, 4.68, 8.39], [-3.56, 5.85, 8.64], [-3.57, 8.47, 8.69], [-3.56, 7.67, 10.62], [-1.78, 6.72, 10.61], [-5.35, 4.14, 10.45], [-1.78, 5.15, 12.29], [-3.56, 6.19, 12.29], [-3.56, 8.77, 12.29], [-3.56, 7.73, 14.08], [-1.78, 6.69, 14.08], [-5.35, 4.11, 14.08], [-1.78, 5.15, 15.86], [-3.56, 6.19, 15.86], [-3.56, 8.77, 15.86], [-3.56, 7.73, 17.64], [-1.78, 6.69, 17.64], [-5.35, 4.11, 17.64], [-1.78, 5.15, 19.42], [-3.56, 6.19, 19.42], [-3.56, 8.77, 19.42], [-3.54, 7.78, 21.17], [-1.77, 6.66, 21.22], [-5.36, 4.12, 21.19], [-1.7, 5.01, 23.03], [-3.23, 6.19, 23.42], [-3.64, 8.72, 22.96], [-3.54, 7.79, 24.84], [-1.69, 7.2, 25.81], [-6.13, 4.45, 24.81], [-0.0, 2.05, 7.13], [-5.35, 6.06, 6.79], [1.78, 3.34, 6.85], [-5.35, 4.68, 8.39], [0.0, 0.69, 8.64], [-0.0, 3.31, 8.69], [0.0, 2.52, 10.62], [-5.35, 6.72, 10.61], [1.78, 4.14, 10.45], [-5.35, 5.15, 12.29], [0.0, 1.04, 12.29], [0.0, 3.61, 12.29], [0.0, 2.58, 14.08], [-5.35, 6.69, 14.08], [1.78, 4.11, 14.08], [-5.35, 5.15, 15.86], [0.0, 1.04, 15.86], [0.0, 3.61, 15.86], [0.0, 2.58, 17.64], [-5.35, 6.69, 17.64], [1.78, 4.11, 17.64], [-5.35, 5.15, 19.42], [0.0, 1.04, 19.42], [0.0, 3.61, 19.42], [0.02, 2.49, 21.16], [-5.25, 6.65, 21.31], [1.86, 4.13, 21.17], [-5.29, 5.12, 23.04], [-0.05, 1.02, 22.83], [0.14, 3.68, 22.85], [-0.05, 2.46, 24.5], [-5.28, 6.81, 24.27], [1.81, 3.96, 25.02], [-0.0, 7.2, 7.13], [1.78, 6.06, 6.79], [-1.78, 3.34, 6.85], [1.78, 4.68, 8.39], [0.0, 5.85, 8.64], [-3.57, 3.31, 8.69], [0.0, 7.67, 10.62], [-1.78, 1.57, 10.61], [-1.78, 4.14, 10.45], [1.78, 5.15, 12.29], [0.0, 6.19, 12.29], [-3.56, 3.61, 12.29], [-3.56, 2.58, 14.08], [-1.78, 1.54, 14.08], [-1.78, 4.11, 14.08], [1.78, 5.15, 15.86], [0.0, 6.19, 15.86], [-3.56, 3.61, 15.86], [-3.56, 2.58, 17.64], [-1.78, 1.54, 17.64], [-1.78, 4.11, 17.64], [1.78, 5.15, 19.42], [0.0, 6.19, 19.42], [-3.56, 3.61, 19.42], [-0.04, 7.75, 21.22], [-1.86, 1.58, 21.21], [-1.86, 4.09, 21.24], [1.81, 5.01, 23.22], [-0.11, 6.2, 23.36], [-3.77, 3.59, 23.13], [-3.29, 2.51, 24.93], [-1.69, 1.33, 24.72], [-1.64, 3.84, 24.7], [-1.44, 7.37, 49.21], [-0.04, 6.16, 49.07], [1.67, 4.89, 48.93], [-2.64, 8.06, 47.81], [-2.46, 3.97, 47.52], [-0.78, 0.86, 47.69], [1.01, 3.46, 47.69], [-0.66, 4.76, 47.76], [-4.53, 7.44, 47.59], [-2.53, 2.01, 47.72], [-6.28, 4.91, 47.6], [1.72, 4.84, 46.33], [0.22, 2.09, 46.36], [-5.24, 6.05, 46.32], [0.08, 6.03, 46.26], [-1.59, 7.25, 46.18], [-3.57, 4.82, 46.19], [-0.78, 2.81, 44.79], [-4.29, 9.19, 44.84], [-2.58, 6.04, 44.82], [-4.36, 3.45, 44.82], [-5.96, 4.75, 44.81], [-2.73, 2.13, 44.83], [-4.3, 7.15, 44.8], [-0.83, 4.9, 44.83], [-3.56, 4.81, 43.47], [-1.57, 7.24, 43.47], [0.11, 6.02, 43.36], [-5.24, 6.02, 43.36], [0.21, 2.08, 43.25], [1.79, 4.8, 43.25], [-2.58, 7.98, 41.9], [-2.55, 4.07, 41.9], [-0.78, 0.87, 41.9], [1.0, 3.44, 41.9], [-0.62, 4.75, 41.9], [-4.51, 7.29, 41.9], [-2.53, 1.99, 41.9], [-6.16, 4.9, 41.9], [1.79, 4.81, 40.55], [0.21, 2.08, 40.54], [-5.24, 6.02, 40.44], [0.11, 6.02, 40.44], [-1.58, 7.24, 40.33], [-3.56, 4.8, 40.33], [-0.8, 2.83, 38.98], [2.8, 4.07, 38.98], [-2.56, 6.02, 38.98], [-4.35, 3.44, 38.98], [-5.97, 4.75, 38.98], [-2.73, 2.13, 38.98], [-4.31, 7.15, 38.98], [-0.82, 4.9, 38.98], [-3.56, 4.81, 37.62], [-1.57, 7.24, 37.62], [0.11, 6.02, 37.51], [-5.24, 6.02, 37.52], [0.21, 2.08, 37.41], [1.79, 4.8, 37.41], [-2.58, 7.98, 36.05], [-2.55, 4.07, 36.05], [-0.78, 0.87, 36.05], [1.0, 3.44, 36.05], [-0.62, 4.75, 36.05], [-4.51, 7.29, 36.05], [-2.53, 1.99, 36.05], [-6.16, 4.9, 36.05], [1.79, 4.81, 34.7], [0.21, 2.08, 34.7], [-5.24, 6.02, 34.59], [0.11, 6.02, 34.59], [-1.58, 7.24, 34.49], [-3.56, 4.8, 34.48], [-0.8, 2.83, 33.13], [2.8, 4.07, 33.13], [-2.56, 6.02, 33.13], [-4.35, 3.44, 33.13], [-5.97, 4.75, 33.13], [-2.73, 2.13, 33.13], [-4.31, 7.15, 33.13], [-0.82, 4.9, 33.13], [-3.56, 4.81, 31.78], [-1.57, 7.24, 31.77], [0.11, 6.02, 31.67], [-5.24, 6.02, 31.67], [0.21, 2.08, 31.56], [1.79, 4.8, 31.56], [-2.61, 7.95, 30.16], [-2.53, 4.06, 30.21], [-0.79, 0.84, 30.22], [1.0, 3.43, 30.24], [-0.61, 4.75, 30.24], [-4.5, 7.31, 30.24], [-2.51, 1.99, 30.13], [-6.14, 4.89, 30.25], [1.73, 4.76, 28.81], [0.25, 2.04, 28.97], [-5.23, 5.94, 28.81], [0.02, 5.9, 28.69], [-1.69, 7.04, 28.62], [-3.61, 4.7, 28.63], [-1.13, 2.64, 27.65], [1.65, 3.72, 27.05], [-2.61, 5.84, 27.24], [-4.5, 3.32, 27.35], [-5.98, 4.66, 27.54], [0.66, 7.2, 27.07], [-4.18, 7.29, 26.93], [-1.02, 4.62, 27.56], [-3.79, 4.6, 25.98], [-5.43, 5.81, 26.04], [0.32, 2.21, 26.44]], "largest_force_eV_per_A": 0.035}, "notes_on_the_results": {"warnings": ["In the slab of MgRh₂O₄, the elements' potentials have shifted from the bulk's by amounts that differ by 0.26 eV, and their mean places its edges.", "Alone, the slab of MgRh₂O₄ has states deep in its gap, as a face that isn't fully reconstructed does. Its bare levels, the dipole and the work may therefore be far from a real surface's.", "The interface has rearranged, moving an atom of Mg in MgRh₂O₄ by 1.2 Å. The work includes that, and another search could end elsewhere."]}, "run_times": ["structure search with the learned potential PET-MAD and D3 (211 atoms): 1,148 s on 16 vCPUs (AMD EPYC).", "r²SCAN+rVV10 potentials and edges of a bulk crystal in our DFT code, 2 runs (6 to 14 atoms): 4 to 6 s each on 16 vCPUs (AMD EPYC).", "HSE06 band edges of a bulk crystal in our DFT code, 2 runs (6 to 14 atoms): 7 to 12 s each on 16 vCPUs (AMD EPYC).", "r²SCAN+rVV10 relaxation of a slab in our DFT code, 8 runs (99 to 211 atoms): 105 to 3,719 s each on 16 vCPUs (AMD EPYC, Intel Xeon).", "r²SCAN+rVV10 single point of a slab in our DFT code, 7 runs (99 to 211 atoms): 96 to 1,232 s each on 16 vCPUs (AMD EPYC, Intel Xeon)."]}